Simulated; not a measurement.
{"series": "Paramagnetic pairs with Y on a site of Hf in hafnon, HfSiO₄, at the charge 0", "what_changes": "its partner (a small v is a vacancy)", "about": "These values are gathered from the members' own records, and the series may have further members that aren't given here. A pair of members is compared in the methods that have both. The methods disagree on it if two put it in opposite orders, each by more than any stated margin, and it's otherwise too close to tell if one is within that margin. Signs are counted likewise. A percentage is null where the mean size is within the margin. Agreement between methods doesn't show that they're right.", "quantities": [{"quantity": "the principal hyperfine coupling of ¹⁷⁷Hf, for the shell and along the axis where it's largest in HSE06, in MHz", "methods_and_checks": ["These are calculated by DFT in VASP, in HSE06, a dielectric-dependent PBE0, r²SCAN and PBEsol, all at HSE06's static structure, with no spin–orbit coupling. Even in the hybrids, a small isotropic part can be off by tens of per cent or more for that reason, as each record's tests on radicals show. Each cell has one k-point. For the same spin density a coupling goes as 1/S. Against measured couplings, HSE06's median error in size was 7% for nuclei other than transition-metal guests' own, which passed our check, and 39% for those, which missed it: d³ and d⁵ ions were too small, and the d⁷ and d⁸ ions of Co, Ni and Cu too large."], "members": [{"member": "La_Hf, S = 1", "HSE06": -9.55, "DD-PBE0": -9.79, "r²SCAN": -8.49, "PBEsol": -6.56}, {"member": "N_O, S = 1", "HSE06": -17.4, "DD-PBE0": -17.6, "r²SCAN": -19.9, "PBEsol": -15.2}, {"member": "Si_Hf, S = 1/2", "note": "perhaps not the lowest state", "HSE06": -1.78, "DD-PBE0": -1.71, "r²SCAN": -1.83, "PBEsol": -1.85}, {"member": "Ti_Hf, S = 1/2", "HSE06": -7.71, "DD-PBE0": -7.66, "r²SCAN": -7.12, "PBEsol": -5.29}, {"member": "Y_Hf, S = 1", "HSE06": -1.4, "DD-PBE0": -1.35, "r²SCAN": -1.34, "PBEsol": -1.27}, {"member": "v_O, S = 1/2", "note": "never the lowest charge", "HSE06": 28.8, "DD-PBE0": 28.6, "r²SCAN": 29.3, "PBEsol": 31.8}], "agreement": {"margin": 1.0, "all methods": {"on_each_member's_sign": {"agree": 6, "disagree": 0}, "on_each_pair's_order": {"agree": 14, "disagree": 0, "too_close_to_tell": 1}}, "DD-PBE0 against HSE06": {"on_each_member's_sign": {"agree": 6, "disagree": 0}, "on_each_pair's_order": {"agree": 14, "disagree": 0, "too_close_to_tell": 1}, "mean_difference": -0.0783, "mean_absolute_difference_as_percent_of_the_mean_size": 1.2, "mean_absolute_difference_in_changes_between_members_as_percent_of_their_mean_size": 1.0}, "r²SCAN against HSE06": {"on_each_member's_sign": {"agree": 6, "disagree": 0}, "on_each_pair's_order": {"agree": 14, "disagree": 0, "too_close_to_tell": 1}, "mean_difference": -0.0567, "mean_absolute_difference_as_percent_of_the_mean_size": 7.1, "mean_absolute_difference_in_changes_between_members_as_percent_of_their_mean_size": 7.7}, "PBEsol against HSE06": {"on_each_member's_sign": {"agree": 6, "disagree": 0}, "on_each_pair's_order": {"agree": 14, "disagree": 0, "too_close_to_tell": 1}, "mean_difference": 1.78, "mean_absolute_difference_as_percent_of_the_mean_size": 16.2, "mean_absolute_difference_in_changes_between_members_as_percent_of_their_mean_size": 9.2}}}, {"quantity": "the principal hyperfine coupling of ¹⁷O, for the shell and along the axis where it's largest in HSE06, in MHz", "methods_and_checks": ["These are calculated by DFT in VASP, in HSE06, a dielectric-dependent PBE0, r²SCAN and PBEsol, all at HSE06's static structure, with no spin–orbit coupling. Even in the hybrids, a small isotropic part can be off by tens of per cent or more for that reason, as each record's tests on radicals show. Each cell has one k-point. For the same spin density a coupling goes as 1/S. Against measured couplings, HSE06's median error in size was 7% for nuclei other than transition-metal guests' own, which passed our check, and 39% for those, which missed it: d³ and d⁵ ions were too small, and the d⁷ and d⁸ ions of Co, Ni and Cu too large."], "members": [{"member": "La_Hf, S = 1", "HSE06": -120.0, "DD-PBE0": -122.0, "r²SCAN": -120.0, "PBEsol": -82.8}, {"member": "N_O, S = 1", "HSE06": -20.7, "DD-PBE0": -20.5, "r²SCAN": -24.1, "PBEsol": -22.5}, {"member": "Si_Hf, S = 1/2", "note": "perhaps not the lowest state", "HSE06": -303.0, "DD-PBE0": -307.0, "r²SCAN": -315.0, "PBEsol": -188.0}, {"member": "Ti_Hf, S = 1/2", "HSE06": -234.0, "DD-PBE0": -237.0, "r²SCAN": -238.0, "PBEsol": -168.0}, {"member": "Y_Hf, S = 1", "HSE06": -139.0, "DD-PBE0": -143.0, "r²SCAN": -125.0, "PBEsol": -75.9}, {"member": "v_O, S = 1/2", "note": "never the lowest charge", "HSE06": -85.4, "DD-PBE0": -85.9, "r²SCAN": -89.4, "PBEsol": -79.0}], "agreement": {"margin": 1.0, "all methods": {"on_each_member's_sign": {"agree": 6, "disagree": 0}, "on_each_pair's_order": {"agree": 13, "disagree": 2}}, "DD-PBE0 against HSE06": {"on_each_member's_sign": {"agree": 6, "disagree": 0}, "on_each_pair's_order": {"agree": 15, "disagree": 0}, "mean_difference": -2.22, "mean_absolute_difference_as_percent_of_the_mean_size": 1.5, "mean_absolute_difference_in_changes_between_members_as_percent_of_their_mean_size": 1.7}, "r²SCAN against HSE06": {"on_each_member's_sign": {"agree": 6, "disagree": 0}, "on_each_pair's_order": {"agree": 15, "disagree": 0}, "mean_difference": -1.57, "mean_absolute_difference_as_percent_of_the_mean_size": 4.1, "mean_absolute_difference_in_changes_between_members_as_percent_of_their_mean_size": 7.6}, "PBEsol against HSE06": {"on_each_member's_sign": {"agree": 6, "disagree": 0}, "on_each_pair's_order": {"agree": 13, "disagree": 2}, "mean_difference": 47.6, "mean_absolute_difference_as_percent_of_the_mean_size": 32.1, "mean_absolute_difference_in_changes_between_members_as_percent_of_their_mean_size": 42.0}}}, {"quantity": "the principal hyperfine coupling of ²⁹Si, for the shell and along the axis where it's largest in HSE06, in MHz", "methods_and_checks": ["These are calculated by DFT in VASP, in HSE06, a dielectric-dependent PBE0, r²SCAN and PBEsol, all at HSE06's static structure, with no spin–orbit coupling. Even in the hybrids, a small isotropic part can be off by tens of per cent or more for that reason, as each record's tests on radicals show. Each cell has one k-point. For the same spin density a coupling goes as 1/S. Against measured couplings, HSE06's median error in size was 7% for nuclei other than transition-metal guests' own, which passed our check, and 39% for those, which missed it: d³ and d⁵ ions were too small, and the d⁷ and d⁸ ions of Co, Ni and Cu too large."], "members": [{"member": "La_Hf, S = 1", "HSE06": 15.4, "DD-PBE0": 15.9, "r²SCAN": 12.6, "PBEsol": 10.1}, {"member": "N_O, S = 1", "HSE06": 25.5, "DD-PBE0": 25.6, "r²SCAN": 27.8, "PBEsol": 24.1}, {"member": "Si_Hf, S = 1/2", "note": "perhaps not the lowest state", "HSE06": 32.3, "DD-PBE0": 32.3, "r²SCAN": 32.1, "PBEsol": 25.0}, {"member": "Ti_Hf, S = 1/2", "HSE06": 19.5, "DD-PBE0": 19.7, "r²SCAN": 20.2, "PBEsol": 16.3}, {"member": "Y_Hf, S = 1", "HSE06": 15.6, "DD-PBE0": 15.8, "r²SCAN": 14.4, "PBEsol": 11.0}, {"member": "v_O, S = 1/2", "note": "never the lowest charge", "HSE06": -642.0, "DD-PBE0": -644.0, "r²SCAN": -660.0, "PBEsol": -601.0}], "agreement": {"margin": 1.0, "all methods": {"on_each_member's_sign": {"agree": 6, "disagree": 0}, "on_each_pair's_order": {"agree": 13, "disagree": 0, "too_close_to_tell": 2}}, "DD-PBE0 against HSE06": {"on_each_member's_sign": {"agree": 6, "disagree": 0}, "on_each_pair's_order": {"agree": 14, "disagree": 0, "too_close_to_tell": 1}, "mean_difference": -0.167, "mean_absolute_difference_as_percent_of_the_mean_size": 0.4, "mean_absolute_difference_in_changes_between_members_as_percent_of_their_mean_size": 0.4}, "r²SCAN against HSE06": {"on_each_member's_sign": {"agree": 6, "disagree": 0}, "on_each_pair's_order": {"agree": 14, "disagree": 0, "too_close_to_tell": 1}, "mean_difference": -3.2, "mean_absolute_difference_as_percent_of_the_mean_size": 3.4, "mean_absolute_difference_in_changes_between_members_as_percent_of_their_mean_size": 3.3}, "PBEsol against HSE06": {"on_each_member's_sign": {"agree": 6, "disagree": 0}, "on_each_pair's_order": {"agree": 13, "disagree": 0, "too_close_to_tell": 2}, "mean_difference": 3.2, "mean_absolute_difference_as_percent_of_the_mean_size": 8.4, "mean_absolute_difference_in_changes_between_members_as_percent_of_their_mean_size": 7.5}}}]}